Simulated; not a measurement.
{"material": "I4/mmm Pt₂Si(100) on C2/m Ga₄GeO₈(20-1)", "family": "metals on semiconductors and insulators", "design": {"substrate": "Ga4GeO8", "film": "Pt2Si", "fit": 1}, "method": "One abrupt interface between two stoichiometric slabs in vacuum, at 0 K, with the film strained to the substrate. Indices are on the axes of each space group's standard setting. Each crystal was relaxed beforehand in r²SCAN+rVV10 in VASP. The learned potential PET-MAD ranked its faces and endings, and with D3 chose the arrangement, and but for magnetic metals and some other magnets set the film's thinning and inner displacements and each slab's far face, which DFT holds as they are. r²SCAN+rVV10 in our DFT code (PAW, 480 eV, dipole correction) relaxed up to 6 Å on each side of the interface, and the same atoms of each slab alone, for up to three pairs of endings. The values are those of the pair with the highest work of separation less the cost of its two cuts, which is the potential's less what the bare slabs gain in DFT. Band edges are those of the unstrained bulk crystals in HSE06, plus any spin–orbit shift from r²SCAN in VASP, lined up by the atoms' potentials in each slab's middle, and followed to the interface along any field there.", "check_against_measurements": {"summary": "The barriers were compared with published measurements on 249 pairs, whatever face was measured and with a pair's two barriers related by its measured gap, and were 0.45 eV off for electrons and 0.53 for holes (root mean square), with the largest misses on wide gaps. Their differences between two substrates under one metal beat predicting none, though for electrons only narrowly without the gaps of over 5 eV, but those between two metals on one substrate didn't: they were 0.44 eV off against 0.38, though 70% of those measured at 0.2 eV or more had the right sign. The works were compared with those of 62 pairs, mostly from liquid drops on ceramics or glass and then raised by 28% (the median by which the solid metals' calculated surface energies exceed their liquids' measured surface tensions), and were 0.76 J/m² too high on average, most of all on nitrides, SiC and diamond, and their differences were worse than predicting none (1.04 against 0.54 J/m²). The dipole is unchecked. Where two metals' barriers were calculated to differ by 0.65 eV or more, the measured difference was typically a third of that, so a ranking of metals is the calculation's, and may not hold in real contacts. The 25 electron barriers that were calculated at 0.6 eV or less, with 1.5 eV or more for holes, were 0.5 eV too low on average. About a fifth of the library was added after this comparison: most of its magnets, ordered alloys and semimetals, every crystal of over 24 atoms, and those with Pr, Nd or a noble gas. Eleven electron barriers with those metals, seven of them Cr's, were then 0.77 eV off, or 0.43 without Cr on BN, which was 2.2 eV too low. Three more were stopped unfinished.", "properties": {"electron barrier": {"bar": "missed, with an error in a change of substrate of 0.63 eV, against a bar of 0.40 and 1.31 for predicting no change", "least_change_taken_as_resolved": "0.65 eV"}, "hole barrier": {"bar": "missed, with an error in a change of substrate of 0.80 eV, against a bar of 0.40 and 1.71 for predicting no change", "least_change_taken_as_resolved": "0.8 eV"}}, "failed": {"a barrier's change between two metals on one substrate": "an error of 0.44 eV, against a bar of 0.40 and 0.38 for predicting no change", "work of separation": "an error in a change of 1.04 J/m², against a bar of 0.45 and 0.54 for predicting no change"}}, "known_limit": "Against measurements of liquid metals on crystals with a gap, this method's works of separation did worse than predicting no change. They are those of ideal, clean faces, and can be many times the measured ones, above all on diamond, SiC and nitrides. Our DFT code often warns that a k-mesh, which is shifted off Γ, lacks the crystal's symmetry. For 107 bulk crystals with that warning, the HSE06 gaps were within 0.1 eV of VASP's. Its effect on the slabs is untested.", "warnings": ["Nothing tests how far the two crystals would react in time, or whether this interface could be grown. Other faces, endings or oxygen contents can give very different values."], "caution": "Some of these results are doubtful; see the notes after them.", "substrate": {"formula": "Ga4GeO8", "space_group": "C2/m", "lattice_lengths_A": [12.183, 3.007, 9.402], "face": "(20-1)", "cells_in_the_ending": 1, "outer_planes_before_relaxing": "O, Ga at 1.0 Å, GaO₂ at 2.2 Å, O at 2.6 Å", "on_the_relaxed_bare_face": "each element's outermost atom lies at a depth of 0.0 Å for O, 0.9 Å for Ga and 3.1 Å for Ge", "hse06_gap_eV": 4.25, "r2scan_rvv10_gap_without_spin_orbit_coupling_eV": 3.02, "spin_orbit_coupling_included": true, "bare_ionisation_energy_eV": 10.05, "bare_electron_affinity_eV": 5.8}, "film": {"formula": "Pt2Si", "space_group": "I4/mmm", "lattice_lengths_A": [3.938, 3.938, 5.954], "face": "(100)", "cells_in_the_ending": 1, "outer_planes_before_relaxing": "Pt₂Si, Pt₂Si at 2.0 Å", "on_the_relaxed_bare_face": "each element's outermost atom lies at a depth of 0.0 Å for Si and 0.1 Å for Pt", "note": "The lattice lengths are the unstrained crystal's, and the bare levels the strained film's.", "bare_work_function_eV": 5.28}, "fit": "4 cells of Pt₂Si(100) on 4 of Ga₄GeO₈(20-1), with [001] along [010], in 92.8 Å² and 228 atoms; the film is strained by +1.0% and −2.0% in the plane and +0.8% along its normal", "values": {"electron_barrier_eV": -0.18, "hole_barrier_eV": 4.43, "work_of_separation_J_per_m2": 0.52, "shortest_distance_across_A": 1.81, "interface_dipole_eV": -0.34}, "standard_errors": {"electron_barrier_eV": 0.2, "hole_barrier_eV": 0.2, "interface_dipole_eV": 0.2}, "definitions": {"electron_barrier_eV": "The substrate's conduction edge less the Fermi level.", "hole_barrier_eV": "The Fermi level less the substrate's valence edge.", "work_of_separation_J_per_m2": "The energy to part the interface into two relaxed slabs, with the film still strained.", "shortest_distance_across_A": "The shortest distance between an atom of the substrate and one of the film.", "interface_dipole_eV": "How far joining raises the film's levels against the substrate's, from where a common vacuum level puts them.", "standard_errors": "Rough allowances for tied endings, a field in a slab, charge in r²SCAN's bands or a semimetal's gap on the k-mesh. They aren't statistical, and leave out the method's own error."}, "search": ["the learned potential PET-MAD, with D3's dispersion, relaxed 32 placings, and has a work of separation of 0.65 J/m² for this one", "Ga₄GeO₈ ends, before relaxing and in one cell of its face, in O, Ga at 1.0 Å, GaO₂ at 2.2 Å, O at 2.6 Å", "Pt₂Si ends, before relaxing and in one cell of its face, in Pt₂Si, Pt₂Si at 2.0 Å"], "other_endings": [], "bonding": "shortest distance across 1.81 Å (Si–O, the film's atom first); contacts within 1.17 times their covalent radii and 0.7 Å of both atoms' shortest: Si–O 1.1 per nm² at 1.81 Å, Pt–O 2.2 per nm² at 2.29 Å", "structure": {"cell_A": [[-6.014, 0.0, 0.0], [0.0, -15.435, 0.0], [0.0, 0.0, 44.8]], "symbols": "O Ga O O Ga O Ge O Ga O O Ga O O Ga O O Ga O Ge O Ga O O Ga O O Ga O O Ga O Ge O Ga O O Ga O O Ga O O Ga O Ge O Ga O O Ga O O Ga O O Ga O Ge O Ga O O Ga O O Ga O O Ga O Ge O Ga O O Ga O O Ga O O Ga O Ge O Ga O O Ga O O Ga O O Ga O Ge O Ga O O Ga O O Ga O O Ga O Ge O Ga O O Ga O O Ga O O Ga O Ge O Ga O O Ga O O Ga O O Ga O Ge O Ga O O Ga O O Ga O O Ga O Ge O Ga O O Ga O Pt Pt Si Pt Pt Si Pt Pt Si Pt Pt Si Pt Pt Si Pt Pt Si Pt Pt Si Pt Pt Si Pt Pt Si Pt Pt Si Pt Pt Si Pt Pt Si Pt Pt Si Pt Pt Si Pt Pt Si Pt Pt Si Pt Pt Si Pt Pt Si Pt Pt Si Pt Pt Si Pt Pt Si Pt Pt Si Pt Pt Si Pt Pt Si", "substrate_atoms": 156, "positions_from_the_learned_potential_A": [[-4.51, -6.62, 7.13], [-3.01, -6.8, 8.01], [-4.51, -0.62, 9.16], [-3.01, -5.35, 9.36], [-4.51, -4.06, 9.58], [-3.01, -2.87, 9.48], [-3.01, -1.13, 10.22], [-4.51, -7.18, 11.04], [-3.01, -6.05, 11.31], [-4.51, -4.61, 11.45], [-4.51, -1.68, 11.38], [-4.51, -3.09, 12.56], [-3.01, -6.18, 13.25], [-3.01, -3.14, 13.58], [-4.51, -6.27, 14.27], [-3.01, -0.1, 15.28], [-4.51, -4.78, 15.41], [-3.01, -3.41, 15.51], [-4.51, -2.26, 15.82], [-4.51, -0.54, 16.45], [-3.01, -6.53, 17.07], [-4.51, -5.38, 17.39], [-3.01, -4.01, 17.48], [-3.01, -0.98, 17.61], [-3.01, -2.52, 18.62], [-4.51, -5.65, 19.32], [-4.51, -2.61, 19.65], [-3.01, -5.72, 20.3], [-3.01, -7.16, 21.47], [-3.01, -4.21, 21.44], [-4.51, -2.78, 21.54], [-3.01, -1.66, 21.92], [-4.51, -7.69, 22.61], [-4.51, -5.97, 23.36], [-3.01, -4.79, 23.28], [-4.52, -3.5, 23.55], [-4.49, -0.48, 23.8], [-4.56, -2.06, 24.79], [-3.01, -2.47, 25.7], [-1.5, -6.62, 7.13], [-6.01, -6.8, 8.01], [-1.51, -0.62, 9.16], [-0.0, -5.35, 9.36], [-1.51, -4.06, 9.58], [-0.0, -2.87, 9.48], [-0.0, -1.13, 10.22], [-1.51, -7.18, 11.04], [-0.0, -6.05, 11.31], [-1.5, -4.61, 11.45], [-1.51, -1.68, 11.38], [-1.5, -3.09, 12.56], [-0.0, -6.18, 13.25], [0.0, -3.14, 13.58], [-1.5, -6.27, 14.27], [-6.01, -0.1, 15.28], [-1.5, -4.78, 15.41], [-0.0, -3.41, 15.51], [-1.5, -2.26, 15.82], [-1.5, -0.54, 16.45], [-6.01, -6.53, 17.07], [-1.5, -5.38, 17.39], [0.0, -4.01, 17.48], [-0.0, -0.98, 17.61], [-0.0, -2.52, 18.62], [-1.5, -5.65, 19.32], [-1.5, -2.61, 19.65], [-6.01, -5.72, 20.3], [-0.0, -7.16, 21.46], [-0.0, -4.21, 21.44], [-1.51, -2.78, 21.54], [-0.0, -1.66, 21.94], [-1.5, -7.69, 22.61], [-1.5, -5.97, 23.36], [-0.0, -4.79, 23.28], [-1.5, -3.5, 23.55], [-1.52, -0.48, 23.8], [-1.46, -2.06, 24.79], [-0.0, -2.23, 25.79], [-3.01, -14.33, 7.13], [-1.5, -14.52, 8.01], [-3.01, -8.34, 9.16], [-1.5, -13.07, 9.36], [-3.01, -11.78, 9.58], [-1.51, -10.58, 9.48], [-1.51, -8.85, 10.22], [-3.01, -14.9, 11.04], [-1.51, -13.77, 11.31], [-3.01, -12.32, 11.45], [-3.01, -9.4, 11.38], [-3.01, -10.81, 12.56], [-1.5, -13.9, 13.25], [-1.5, -10.86, 13.58], [-3.01, -13.99, 14.27], [-1.5, -7.81, 15.28], [-3.01, -12.5, 15.41], [-1.5, -11.13, 15.51], [-3.01, -9.98, 15.82], [-3.01, -8.25, 16.45], [-1.5, -14.25, 17.07], [-3.01, -13.1, 17.39], [-1.5, -11.73, 17.48], [-1.5, -8.69, 17.61], [-1.5, -10.24, 18.62], [-3.01, -13.36, 19.32], [-3.01, -10.33, 19.65], [-1.5, -13.45, 20.32], [-1.5, -14.86, 21.54], [-1.5, -11.95, 21.5], [-3.01, -10.52, 21.55], [-1.5, -9.41, 21.92], [-3.01, -15.41, 22.67], [-3.01, -13.69, 23.44], [-1.5, -12.51, 23.37], [-3.01, -11.2, 23.63], [-3.01, -8.14, 23.71], [-3.01, -9.68, 24.76], [-1.51, -9.67, 25.74], [-0.0, -14.33, 7.13], [-4.51, -14.52, 8.01], [-0.0, -8.34, 9.16], [-4.51, -13.07, 9.36], [-0.0, -11.78, 9.58], [-4.51, -10.58, 9.48], [-4.51, -8.85, 10.22], [-0.0, -14.9, 11.04], [-4.51, -13.77, 11.31], [-6.01, -12.32, 11.45], [-0.0, -9.4, 11.38], [-6.01, -10.81, 12.56], [-4.51, -13.9, 13.25], [-4.51, -10.86, 13.58], [-6.01, -13.99, 14.27], [-4.51, -7.81, 15.28], [-0.0, -12.5, 15.41], [-4.51, -11.13, 15.51], [-0.0, -9.98, 15.82], [0.0, -8.25, 16.45], [-4.51, -14.25, 17.07], [-0.0, -13.1, 17.39], [-4.51, -11.73, 17.48], [-4.51, -8.69, 17.61], [-4.51, -10.24, 18.62], [-6.01, -13.36, 19.32], [0.0, -10.33, 19.65], [-4.51, -13.45, 20.32], [-4.51, -14.86, 21.54], [-4.51, -11.95, 21.5], [-0.0, -10.52, 21.55], [-4.51, -9.41, 21.92], [-0.0, -15.41, 22.68], [-0.0, -13.7, 23.46], [-4.51, -12.51, 23.37], [-0.0, -11.21, 23.64], [-0.0, -8.15, 23.71], [-0.0, -9.69, 24.78], [-4.51, -9.67, 25.75], [-4.58, -14.46, 37.62], [-1.42, -14.46, 37.62], [-6.01, -0.95, 37.67], [-1.51, -0.95, 35.65], [-4.5, -0.95, 35.65], [-3.0, -14.46, 35.79], [-4.49, -14.46, 33.7], [-1.52, -14.46, 33.7], [-6.01, -0.95, 33.71], [-1.49, -0.96, 31.73], [-4.52, -0.96, 31.73], [-3.01, -14.45, 31.74], [-4.51, -14.44, 29.8], [-1.5, -14.44, 29.8], [-6.01, -0.96, 29.71], [-1.55, -0.88, 27.82], [-4.45, -0.88, 27.83], [-3.0, -14.43, 27.77], [-4.58, -2.88, 37.62], [-1.42, -2.88, 37.62], [-6.01, -4.81, 37.67], [-1.51, -4.81, 35.65], [-4.5, -4.81, 35.65], [-3.0, -2.88, 35.79], [-4.49, -2.88, 33.7], [-1.52, -2.88, 33.7], [-6.01, -4.81, 33.71], [-1.47, -4.81, 31.69], [-4.54, -4.81, 31.69], [-3.01, -2.89, 31.69], [-4.49, -2.86, 29.73], [-1.52, -2.86, 29.73], [-6.01, -4.79, 29.62], [-1.59, -4.77, 27.78], [-4.41, -4.77, 27.79], [-3.0, -2.82, 27.49], [-4.58, -6.74, 37.62], [-1.42, -6.74, 37.62], [-6.01, -8.67, 37.67], [-1.51, -8.67, 35.65], [-4.5, -8.67, 35.65], [-3.0, -6.74, 35.79], [-4.49, -6.74, 33.7], [-1.52, -6.74, 33.7], [-6.01, -8.67, 33.71], [-1.49, -8.66, 31.74], [-4.53, -8.66, 31.74], [-3.01, -6.73, 31.72], [-4.51, -6.76, 29.75], [-1.51, -6.76, 29.75], [-6.01, -8.63, 29.67], [-1.54, -8.61, 27.77], [-4.47, -8.61, 27.76], [-3.0, -6.7, 27.76], [-4.58, -10.6, 37.62], [-1.42, -10.6, 37.62], [-6.01, -12.53, 37.67], [-1.51, -12.53, 35.65], [-4.5, -12.53, 35.65], [-3.0, -10.6, 35.79], [-4.49, -10.6, 33.7], [-1.52, -10.6, 33.7], [-6.01, -12.53, 33.71], [-1.48, -12.52, 31.74], [-4.53, -12.52, 31.74], [-3.01, -10.59, 31.74], [-4.56, -10.58, 29.81], [-1.45, -10.58, 29.81], [-6.01, -12.54, 29.63], [-1.57, -12.52, 27.79], [-4.43, -12.52, 27.79], [-3.0, -10.61, 27.99]], "relaxed_positions_A": [[-4.51, -6.62, 7.13], [-3.01, -6.8, 8.01], [-4.51, -0.62, 9.16], [-3.01, -5.35, 9.36], [-4.51, -4.06, 9.58], [-3.01, -2.87, 9.48], [-3.01, -1.13, 10.22], [-4.51, -7.18, 11.04], [-3.01, -6.05, 11.31], [-4.51, -4.61, 11.45], [-4.51, -1.68, 11.38], [-4.51, -3.09, 12.56], [-3.01, -6.18, 13.25], [-3.01, -3.14, 13.58], [-4.51, -6.27, 14.27], [-3.01, -0.1, 15.28], [-4.51, -4.78, 15.41], [-3.01, -3.41, 15.51], [-4.51, -2.26, 15.82], [-4.51, -0.54, 16.45], [-3.01, -6.53, 17.07], [-4.51, -5.38, 17.39], [-3.01, -4.01, 17.48], [-3.01, -0.98, 17.61], [-3.01, -2.52, 18.62], [-4.51, -5.65, 19.32], [-4.51, -2.61, 19.65], [-3.01, -5.72, 20.32], [-3.01, -7.17, 21.45], [-3.01, -4.22, 21.45], [-4.51, -2.78, 21.57], [-3.01, -1.65, 21.87], [-4.51, -7.68, 22.61], [-4.51, -5.95, 23.35], [-3.01, -4.76, 23.33], [-4.52, -3.46, 23.51], [-4.5, -0.49, 23.77], [-4.55, -2.05, 24.81], [-3.01, -2.6, 25.61], [-1.5, -6.62, 7.13], [-6.01, -6.8, 8.01], [-1.51, -0.62, 9.16], [-0.0, -5.35, 9.36], [-1.51, -4.06, 9.58], [-0.0, -2.87, 9.48], [-0.0, -1.13, 10.22], [-1.51, -7.18, 11.04], [-0.0, -6.05, 11.31], [-1.5, -4.61, 11.45], [-1.51, -1.68, 11.38], [-1.5, -3.09, 12.56], [0.0, -6.18, 13.25], [0.0, -3.14, 13.58], [-1.5, -6.27, 14.27], [-6.01, -0.1, 15.28], [-1.5, -4.78, 15.41], [0.0, -3.41, 15.51], [-1.5, -2.26, 15.82], [-1.5, -0.54, 16.45], [-6.01, -6.53, 17.07], [-1.5, -5.38, 17.39], [0.0, -4.01, 17.48], [0.0, -0.98, 17.61], [0.0, -2.52, 18.62], [-1.5, -5.65, 19.32], [-1.5, -2.61, 19.65], [-6.01, -5.72, 20.32], [-0.0, -7.16, 21.46], [-0.0, -4.22, 21.44], [-1.5, -2.78, 21.57], [0.0, -1.65, 21.88], [-1.5, -7.68, 22.61], [-1.51, -5.95, 23.35], [-0.0, -4.78, 23.31], [-1.49, -3.46, 23.51], [-1.52, -0.49, 23.77], [-1.46, -2.05, 24.81], [-0.0, -2.28, 25.78], [-3.01, -14.33, 7.13], [-1.5, -14.52, 8.01], [-3.01, -8.34, 9.16], [-1.5, -13.07, 9.36], [-3.01, -11.78, 9.58], [-1.51, -10.58, 9.48], [-1.51, -8.85, 10.22], [-3.01, -14.9, 11.04], [-1.51, -13.77, 11.31], [-3.01, -12.32, 11.45], [-3.01, -9.4, 11.38], [-3.01, -10.81, 12.56], [-1.5, -13.9, 13.25], [-1.5, -10.86, 13.58], [-3.01, -13.99, 14.27], [-1.5, -7.81, 15.28], [-3.01, -12.5, 15.41], [-1.5, -11.13, 15.51], [-3.01, -9.98, 15.82], [-3.01, -8.25, 16.45], [-1.5, -14.25, 17.07], [-3.01, -13.1, 17.39], [-1.5, -11.73, 17.48], [-1.5, -8.69, 17.61], [-1.5, -10.24, 18.62], [-3.01, -13.36, 19.32], [-3.01, -10.33, 19.65], [-1.5, -13.45, 20.34], [-1.5, -14.87, 21.53], [-1.5, -11.95, 21.5], [-3.01, -10.51, 21.57], [-1.5, -9.39, 21.88], [-3.01, -15.41, 22.67], [-3.01, -13.68, 23.42], [-1.5, -12.5, 23.39], [-3.01, -11.18, 23.6], [-3.01, -8.16, 23.7], [-3.01, -9.68, 24.78], [-1.5, -9.67, 25.74], [-0.0, -14.33, 7.13], [-4.51, -14.52, 8.01], [-0.0, -8.34, 9.16], [-4.51, -13.07, 9.36], [-0.0, -11.78, 9.58], [-4.51, -10.58, 9.48], [-4.51, -8.85, 10.22], [-0.0, -14.9, 11.04], [-4.51, -13.77, 11.31], [-6.01, -12.32, 11.45], [-0.0, -9.4, 11.38], [-6.01, -10.81, 12.56], [-4.51, -13.9, 13.25], [-4.51, -10.86, 13.58], [-6.01, -13.99, 14.27], [-4.51, -7.81, 15.28], [0.0, -12.5, 15.41], [-4.51, -11.13, 15.51], [0.0, -9.98, 15.82], [0.0, -8.25, 16.45], [-4.51, -14.25, 17.07], [0.0, -13.1, 17.39], [-4.51, -11.73, 17.48], [-4.51, -8.69, 17.61], [-4.51, -10.24, 18.62], [-6.01, -13.36, 19.32], [0.0, -10.33, 19.65], [-4.51, -13.45, 20.34], [-4.51, -14.87, 21.53], [-4.51, -11.95, 21.5], [-0.0, -10.51, 21.57], [-4.51, -9.39, 21.88], [-0.0, -15.41, 22.67], [-0.0, -13.69, 23.43], [-4.51, -12.5, 23.39], [0.0, -11.18, 23.61], [-0.0, -8.16, 23.69], [0.0, -9.68, 24.79], [-4.51, -9.67, 25.74], [-4.58, -14.45, 37.65], [-1.42, -14.45, 37.65], [-6.01, -0.94, 37.7], [-1.51, -0.94, 35.68], [-4.5, -0.94, 35.69], [-3.0, -14.45, 35.82], [-4.49, -14.45, 33.73], [-1.52, -14.45, 33.73], [-6.01, -0.94, 33.74], [-1.49, -0.95, 31.74], [-4.52, -0.95, 31.74], [-3.01, -14.44, 31.75], [-4.52, -14.43, 29.79], [-1.49, -14.43, 29.79], [-6.01, -0.96, 29.71], [-1.6, -0.91, 27.84], [-4.41, -0.91, 27.84], [-3.01, -14.43, 27.71], [-4.58, -2.87, 37.65], [-1.42, -2.87, 37.65], [-6.01, -4.8, 37.7], [-1.51, -4.8, 35.68], [-4.5, -4.8, 35.69], [-3.0, -2.87, 35.82], [-4.49, -2.87, 33.73], [-1.52, -2.87, 33.73], [-6.01, -4.8, 33.74], [-1.47, -4.8, 31.72], [-4.54, -4.8, 31.72], [-3.01, -2.88, 31.73], [-4.5, -2.87, 29.76], [-1.51, -2.87, 29.76], [-6.01, -4.78, 29.64], [-1.62, -4.77, 27.79], [-4.39, -4.77, 27.79], [-3.01, -2.84, 27.41], [-4.58, -6.73, 37.65], [-1.42, -6.73, 37.65], [-6.01, -8.66, 37.7], [-1.51, -8.66, 35.68], [-4.5, -8.66, 35.69], [-3.0, -6.73, 35.82], [-4.49, -6.73, 33.73], [-1.52, -6.73, 33.73], [-6.01, -8.66, 33.74], [-1.49, -8.65, 31.76], [-4.52, -8.65, 31.76], [-3.01, -6.71, 31.75], [-4.51, -6.74, 29.77], [-1.51, -6.74, 29.77], [-6.01, -8.63, 29.7], [-1.52, -8.6, 27.77], [-4.49, -8.6, 27.77], [-3.01, -6.7, 27.75], [-4.58, -10.59, 37.65], [-1.42, -10.59, 37.65], [-6.01, -12.52, 37.7], [-1.51, -12.52, 35.68], [-4.5, -12.52, 35.69], [-3.0, -10.59, 35.82], [-4.49, -10.59, 33.73], [-1.52, -10.59, 33.73], [-6.01, -12.52, 33.74], [-1.48, -12.51, 31.75], [-4.53, -12.51, 31.75], [-3.01, -10.59, 31.77], [-4.56, -10.57, 29.83], [-1.46, -10.57, 29.83], [-6.01, -12.52, 29.64], [-1.61, -12.5, 27.81], [-4.41, -12.5, 27.81], [-3.01, -10.58, 28.01]], "largest_force_eV_per_A": 0.046}, "notes_on_the_results": {"warnings": ["The Fermi level has reached r²SCAN's own conduction band, whose carriers hold it back, so the barriers are less sure. The edges are read just behind the relaxed atoms.", "A negative barrier's size isn't reliable, since the edges were corrected after the charge had settled, and the k-mesh misses the band's extremum. It means that there is little or no barrier, and that the other is about the gap."]}, "run_times": ["structure search with the learned potential PET-MAD and D3 (228 atoms): 766 s on 16 vCPUs (AMD EPYC).", "r²SCAN+rVV10 potentials and edges of a bulk crystal in our DFT code (13 atoms): 10 s on 16 vCPUs (Intel Xeon).", "HSE06 band edges of a bulk crystal in our DFT code (13 atoms): 13 s on 16 vCPUs (Intel Xeon).", "r²SCAN+rVV10 relaxation of a slab in our DFT code, 3 runs (72 to 228 atoms): 173 to 1,594 s each on 16 vCPUs (Intel Xeon).", "r²SCAN+rVV10 single point of a slab in our DFT code (228 atoms): 289 s on 60 vCPUs (AMD EPYC).", "r²SCAN+rVV10 single point of a slab in our DFT code, 2 runs (72 to 156 atoms): 80 to 239 s each on 16 vCPUs (Intel Xeon)."]}